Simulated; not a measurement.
{"reaction": "Ru(C2H5)Cp(CO) + Si(OH)2(OSiH3)2 → RuH(OSi(OH)(OSiH3)2)(C2H5)Cp(CO)", "site": "Si(OH)2(OSiH3)2 stands for a geminal silanol. The surface is silica.", "fragment": "Ru(C2H5)Cp(CO) is a fragment of the precursor Ru(C2H5)Cp(CO)2, and the cost of making it is left out.", "what": "Oxidative addition. It breaks H–O, and makes Ru–H and Ru–O.", "abbreviations": {"Cp": "cyclopentadienyl, C5H5"}, "about": "In area-selective deposition, unwanted growth often starts at a few sites or flaws of the surface that should stay bare. This is one first reaction at such a site, of a precursor, a fragment of one, an inhibitor, a co-reactant or a by-product. The second reactant is a small molecule that stands for one site of a surface, and its other groups only cap the bonds that would go on into the solid. It's free in the gas, so it lacks the solid's stiffness, crowding and neighbouring sites, and a cap that bends round and binds can set a value or a trend. Each molecule is taken as a monomer, though some dimerise, as many of Al's do. The entropies and rates are those of two free molecules, so they don't give a chance of sticking to a surface. The reaction was listed by rule, so the same pair may react faster in another way, and its molecules may never have been made. A complex may be held by a cap, and needn't be the lowest. Formulas show which atoms were joined at the start, and no multiple bonds.", "method": {"program": "PySCF 2.15.1, in Gaussian basis sets with density fitting. Elements beyond Kr have scalar-relativistic core potentials, and lighter ones no relativity.", "search": "The learned potential OrbMol-v2 searched each molecule's shapes, conformers and spins. It sought the path from random guesses with the bonds half made, and by drawing the free molecules together, and followed each saddle down on both sides. Isomers of one complex are taken to interconvert freely.", "structures": "The lowest few forms of each molecule and the lowest path's saddles were relaxed in ωB97X-D3(BJ), in def2-TZVP with def2-SVP on C and H. So were that path's intermediates, and the reactants' complex and the deepest one where the potential binds them by over 34 kJ/mol, in one whole spin. That functional also gave the harmonic vibrations (by finite differences), the dipoles, the Mayer bond orders and the Hirshfeld charges, whose free atoms are spherical, spin-restricted Hartree–Fock ones.", "energies": "Single points on those structures in def2-TZVPD, with no counterpoise correction. ωB97M-V is the main method, and each molecule has the spin that is lowest in it. Open shells are unrestricted, and so is a singlet saddle, pair's complex or molecule with a partly filled d shell, where ωB97X-D3(BJ) finds that lower. Those states were tested for stability only in that functional, from which the others start. The d⁰ molecules of Cr, Ru and Os were tested too, unless a doubt says otherwise, but are taken as open shells only where all four functionals prefer that by 8 kJ/mol or more, since exact exchange favours it. Other singlet molecules are restricted and untested. r²SCAN has no exact exchange, and usually puts barriers too low. Spin–orbit coupling is left out, but for the levels of free O, OH and halogen atoms, which are from separate first-order PBE0 runs in our DFT code.", "thermal_terms": "Ideal gases at 1 bar, of rigid rotors with unscaled harmonic vibrations, each in one conformer. The entropy of modes under about 100 cm⁻¹ is damped by Grimme's formula. All the methods share these terms.", "rates": "Transition-state theory from the free reactants over each saddle, with Eckart's tunnelling. That is in series with their meeting, as hard spheres 5 Å across, and with the products' parting, by detailed balance with such a meeting (or for a single product, with its falling apart at kT/h). They're forward rates, in the limit of high pressure, with any complex in a steady state. An error of 10 kJ/mol changes one eightfold at 300 °C. The shared entropies' error can be tenfold too, and isn't in the spread."}, "known_errors": ["Against measurements on small molecules, ωB97M-V missed three of our five marks. Its reaction enthalpies are off by 7 kJ/mol on average (8%) in 27 cases with no transition metal, which passed, and by 20 (24%) in 14 with one, which missed. Its 16 rates of abstraction are off threefold on average, which passed. Its 12 other rates are off twentyfold, and their changes between like cases by 106%, which missed. The worst are its only two of transition metals: Ti(NMe2)4 with NH3 is ten million times too slow, for no known reason, and Fe(CO)4 with H2, which changes spin, 20,000 times too fast. Its 20 activation energies are off by 7 kJ/mol (42%), which missed. In that order CCSD(T), which lacks that Ti case, is off by 6%, 16%, elevenfold, eightfold and 21%. Four more cases have no calculated rate. Nearly all the rates are of silanes and germanes, and none is of Mo, W, Ru, Rh or Ir, nor of an exchange between centres, a silylation, an addition to an oxo or a transfer of O.", "In 47 random cases with a rate, most of them small, a separate search from other random starts gave one over ten times higher in 1 (2%), by 300,000 times, and over ten times lower in 2.", "DFT refines only the potential's lowest saddle for a stage, unless that fails. ", "No site's model was checked against a measurement on a surface. So a small difference between two sites may be chance."], "molecules": {"Ru(C2H5)Cp(CO)": {"spin": "singlet", "charges_e": ["Ru +0.29"], "dipole_D": 2.5, "symmetry_number": 1}, "Si(OH)2(OSiH3)2": {"spin": "singlet", "reacting_bonds": ["H–O 0.96 Å, order 0.93"], "dipole_D": 1.16, "symmetry_number": 1}, "RuH(OSi(OH)(OSiH3)2)(C2H5)Cp(CO)": {"spin": "singlet", "reacting_bonds": ["Ru–H 1.58 Å, order 0.76", "Ru–O 2.05 Å, order 0.55"], "charges_e": ["Ru +0.45"], "dipole_D": 5.4, "symmetry_number": 1}}, "the_parted_bond_in_the_product": "H–O 2.30 Å, order 0.00", "reaction_enthalpy_at_298_K_kJ_mol": {"ωB97M-V": 20.0, "PW6B95-D3(BJ)": 24.6, "PBE0-D3(BJ)": 23.6, "r²SCAN-D4": 1.3, "range": "23.3 kJ/mol, 134% of their mean size", "signs": "too near zero to tell"}, "of_which_zero_point_kJ_mol": 5.8, "reaction_entropy_at_298_K_J_mol_K": -209.4, "ωB97M-V_reaction_free_energy_at_1_bar_kJ_mol": {"100 °C": 98.9, "200 °C": 120.9, "300 °C": 142.8, "400 °C": 164.8}, "paths": [{"whole_spin": "singlet", "tries": 300, "path": "The lowest found. A lower one may exist.", "stages": [{"saddle_between": "the reactants' complex and the product, by descents on the potential, whose saddle is like this one", "imaginary_mode_cm-1": "1130i", "enthalpy_over_the_free_reactants_at_298_K_kJ_mol": {"ωB97M-V": 66.7, "PW6B95-D3(BJ)": 67.6, "PBE0-D3(BJ)": 63.8, "r²SCAN-D4": 43.6, "range": "24.0 kJ/mol, 40% of their mean size", "signs": "agree"}, "of_which_zero_point_kJ_mol": -2.2, "entropy_at_298_K_J_mol_K": -209.9, "parting": ["H–O 1.40 Å, order 0.25"], "forming": ["Ru–H 1.61 Å, order 0.61", "Ru–O 2.15 Å, order 0.39"], "charge_on_the_first_reactants_atoms_e": 0.26, "structure_Å": "Ru 0.00 0.00 0.00; C 1.46 0.39 -1.47; H 2.25 -0.36 -1.32; H 1.89 1.37 -1.19; C 1.01 0.43 -2.93; H 0.59 -0.54 -3.25; H 1.85 0.67 -3.60; H 0.23 1.19 -3.10; C -1.38 0.93 1.50; H -1.43 0.63 2.55; C -2.12 0.38 0.42; H -2.85 -0.42 0.48; C -1.72 1.07 -0.78; H -2.13 0.91 -1.78; C -0.78 2.08 -0.41; H -0.28 2.77 -1.09; C -0.55 1.98 0.98; H 0.16 2.58 1.56; C -0.12 -1.66 -0.82; O -0.24 -2.67 -1.34; O 1.34 0.77 3.41; H 1.69 1.28 4.14; Si 2.39 0.48 2.17; O 1.73 -0.57 1.14; H 0.38 -0.92 1.27; O 2.76 1.92 1.48; Si 4.03 2.39 0.56; H 5.03 3.08 1.40; H 3.53 3.34 -0.47; H 4.66 1.23 -0.11; O 3.78 -0.16 2.72; Si 4.49 -1.62 2.45; H 5.74 -1.67 3.25; H 3.59 -2.73 2.87; H 4.83 -1.78 1.01"}], "lowest_complexes_found": [{"what": "the reactants' complex", "enthalpy_over_the_free_reactants_at_298_K_kJ_mol": {"ωB97M-V": -41.7, "PW6B95-D3(BJ)": -43.7, "PBE0-D3(BJ)": -42.9, "r²SCAN-D4": -42.2, "range": "2.0 kJ/mol, 5% of their mean size", "signs": "agree"}, "entropy_at_298_K_J_mol_K": -201.4, "parting": ["H–O 0.98 Å, order 0.86"], "forming": ["Ru–H 2.53 Å, order 0.04", "Ru–O 3.49 Å, order 0.00"], "charge_on_the_first_reactants_atoms_e": 0.14}]}], "rates": {"°C": [100, 200, 300, 400], "log10_rate_constant_cm3_per_molecule_and_s": {"ωB97M-V": [-26.4, -24.5, -23.2, -22.3], "PW6B95-D3(BJ)": [-26.6, -24.6, -23.3, -22.4], "PBE0-D3(BJ)": [-26.0, -24.2, -23.0, -22.1], "r²SCAN-D4": [-23.2, -22.0, -21.1, -20.5], "range": [3.4, 2.6, 2.2, 1.9]}, "ωB97M-V_log10_chance_per_collision": [-16.8, -14.9, -13.7, -12.8], "ωB97M-V_limited_at_300_°C_by": "a saddle", "ωB97M-V_tunnelling_factor_at_the_highest_saddle": [2.5, 1.7, 1.4, 1.3]}, "doubts": ["Some of these results are doubtful; see the notes after them."], "notes_on_the_results": {"doubts": ["In ωB97X-D3(BJ) RuH(OSi(OH)(OSiH3)2)(C2H5)Cp(CO) has a singlet form at least 67 kJ/mol lower, in which a new C–H bond has formed, so it may not last."]}, "run_times": ["search over shapes, conformers and spins, with the learned potential OrbMol-v2, 2 runs (15 to 20 atoms): 82 to 138 s each on 4 vCPUs (AMD EPYC).", "ωB97X-D3(BJ) relaxations and vibrations, and single points in four functionals, in PySCF, 2 runs (15 to 20 atoms): 1,181 to 1,433 s each on 8 vCPUs (AMD EPYC).", "search over shapes, conformers and spins, with the learned potential OrbMol-v2 (35 atoms): 511 s on 16 vCPUs (AMD EPYC).", "ωB97X-D3(BJ) relaxations and vibrations, and single points in four functionals, in PySCF (35 atoms): 11,047 s on 32 vCPUs (AMD EPYC).", "search for a reaction's path, with the learned potential OrbMol-v2, 3 runs (35 atoms): 1,544 to 2,149 s each on 16 vCPUs (AMD EPYC).", "ωB97X-D3(BJ) saddle search and vibrations, and single points in four functionals, in PySCF (35 atoms): 7,155 s on 32 vCPUs (AMD EPYC).", "ωB97X-D3(BJ) relaxation of a complex, its vibrations, and single points in four functionals, in PySCF (35 atoms): 8,193 s on 32 vCPUs (AMD EPYC)."]}